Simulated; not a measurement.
{"property": "energy of slip along a plane", "host": "AlN", "host_structure": "wurtzite", "slip": "slip by 1/3[1 -1 0 0] on (0 0 0 1), in the glide set", "condition": "2×10²⁰ free electrons per cm³", "series": ["The slip by 1/3[1 -1 0 0] on (0 0 0 1), in the glide set in wurtzite AlN, by free carriers"], "definition": "It's the generalised stacking-fault energy: the excess over the perfect crystal, for each unit of area, as the crystal above a plane slips on that below. Its highest value is the unstable fault energy, and isn't a dislocation's Peierls barrier. On the straight path the atoms and the cell relax only along the normal. No atom relaxes along the vector, and the plane keeps its smallest cell, so a lower route may exist. Where the plane has unlike gaps between its layers of atoms, the curve is for one of them, which the structure shows. The carriers have a uniform background of opposite charge in place of dopants, in the neutral crystal's lattice. The smearing weakens their binding, and a deep level can draw only on the carriers of this short cell.", "method": "r²SCAN, with plane waves and PAW, in a leaning periodic cell of 16 atoms with no vacuum, and one slip plane in its 20 Å. The learned potential PET-MAD mapped 77 shifts, up to 0.6 Å to either side of the straight path, in the unstrained neutral crystal. It found no route over 4% lower, and r²SCAN's top fell by under 2% when it was shaken and freed sideways. The plane waves faded out smoothly about a cutoff of 510 eV, with Gaussian smearing of 0.1 eV, and energies are taken to zero width. It was relaxed on 12×12×1 k-points, and its energy is on 26×26×2. The DFT code's search for lower electronic states ran on each final structure, and included magnetic ones. HSE06, PBEsol and LDA repeated the highest points and the end as single points on r²SCAN's structures, at 480, 480 and 480 eV. The structures were scaled by 1.002 for PBEsol and 0.994 for LDA, which brings the pure host to that functional's own volume. HSE06 took the coarser mesh, and its energies add r²SCAN's change from that to the finer one. There is no spin–orbit coupling, and no vibration or temperature. Neighbours are listed out to 2.30 Å, or to 1.22 times the nearest one's distance if that is more.", "known_errors": "The energy of slip hasn't been checked against measurements. Cells half as long again moved six curves' tops by 0.3% on average. A search on a wider grid, with about four times the points, found no lower unbroken path for any of 20 curves drawn at random. The effect of strain or of carriers hasn't been checked against measurements.", "geometry_r2SCAN": {"vector_in_the_printed_cells_ang": [0.0, 1.794, 0.0], "its_length_ang": 1.794, "gap_between_the_atomic_planes_ang": 0.589}, "straight_path": {"highest_energy_mJ_per_m2": {"r2SCAN": 2449, "HSE06": 2462, "PBEsol": 2325, "LDA": 2442}, "its_share_of_the_vector": 0.5, "steepest_slope_r2SCAN_GPa": 42.74, "at_the_highest_point_r2SCAN": {"on_the_coarser_mesh_mJ_per_m2": 2443, "nearest_inequivalent_atoms": [{"element": "N", "height_ang": -2.88, "neighbours_ang": "1 Al at 1.883, 3 Al at 1.895", "bader_charge_e": -2.5}, {"element": "Al", "height_ang": -2.27, "neighbours_ang": "1 N at 1.871, 3 N at 1.895", "bader_charge_e": 2.5}, {"element": "N", "height_ang": -0.4, "neighbours_ang": "2 Al at 1.744, 1 Al at 1.871", "bader_charge_e": -2.47}, {"element": "Al", "height_ang": 0.4, "neighbours_ang": "2 N at 1.744, 1 N at 1.886", "bader_charge_e": 2.46}, {"element": "N", "height_ang": 2.28, "neighbours_ang": "1 Al at 1.886, 3 Al at 1.893", "bader_charge_e": -2.52}, {"element": "Al", "height_ang": 2.89, "neighbours_ang": "4 N at 1.892", "bader_charge_e": 2.5}], "cell_ang": [[3.107, 0.0, 0.0], [1.554, 2.691, 0.0], [0.0, 0.897, 20.129]], "atoms_ang": ["Al 1.554 0.897 0.291", "N 1.554 0.897 2.177", "Al 3.107 1.794 2.788", "N 3.107 1.794 4.672", "Al 1.554 0.897 5.286", "N 1.554 0.897 7.169", "Al 3.107 1.794 7.781", "N 3.107 1.794 9.652", "Al 1.554 1.794 10.444", "N 1.554 1.794 12.329", "Al 3.107 2.691 12.935", "N 3.107 2.691 14.824", "Al 1.554 1.794 15.430", "N 1.554 1.794 17.318", "Al 3.107 2.691 17.925", "N 3.107 2.691 19.812"]}}, "perfect_crystal_r2SCAN": {"space_group": "P6_3mc (186)", "unstrained_cell_to_which_the_indices_refer": {"a_ang": 3.107, "b_ang": 3.107, "c_ang": 4.979, "alpha": 90.0, "beta": 90.0, "gamma": 120.0}, "bulk_modulus_at_fixed_shape_and_sites_GPa": 211, "unstrained_gap_eV": 4.91, "atoms": [{"element": "Al", "neighbours_ang": "3 N at 1.888, 1 N at 1.900", "bader_charge_e": 2.5}, {"element": "N", "neighbours_ang": "3 Al at 1.888, 1 Al at 1.900", "bader_charge_e": -2.5}]}, "run_times": ["r²SCAN relaxation of the perfect crystal, in the DFT code (4 atoms): 10 s on 8 vCPUs (AMD EPYC).", "a search of paths of slip on the learned potential PET-MAD (12 atoms): 21 s on 16 vCPUs (AMD EPYC).", "r²SCAN single points of the perfect crystal, in the DFT code (16 atoms): 29 s on 8 vCPUs (Intel Xeon).", "r²SCAN relaxations and single points along a slip, in the DFT code, 2 runs (16 atoms): 108 to 1,209 s each on 16 vCPUs (AMD EPYC, Intel Xeon).", "HSE06 single points on r²SCAN's structures, in the DFT code (16 atoms): 317 s on 16 vCPUs (Intel Xeon).", "PBEsol search for the perfect crystal's volume, in the DFT code (4 atoms): 4 s on 8 vCPUs (AMD EPYC).", "PBEsol single points on r²SCAN's structures, in the DFT code (16 atoms): 96 s on 16 vCPUs (AMD EPYC).", "LDA search for the perfect crystal's volume, in the DFT code (4 atoms): 4 s on 8 vCPUs (AMD EPYC).", "LDA single points on r²SCAN's structures, in the DFT code (16 atoms): 50 s on 16 vCPUs (AMD EPYC)."]}